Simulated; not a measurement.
{"formula": "Sc2Ta3C4", "space_group": "C2/m", "property": "orbital make-up of the electronic states", "method": {"name": "r²SCAN, with Löwdin's projections of the states", "program": "our DFT code", "known_error": "In our tests on 61 crystals, our DFT code and VASP agreed within 0.05 eV on a centre and 1 point on a share nine times in ten, but another choice of orbitals often changes a share by 10 to 60% of itself, and typically moves a centre by 0.1 eV, or by 0.3 for an early metal's d and 0.7 for a metal's p."}, "notes": ["Our DFT code projects the states on free atoms' orbitals, made orthogonal by Löwdin's method, and our own script averages over energy, so counts and shares are approximate.", "A shell's centre is the mean energy of the middle 80% of its filled states, over all its element's atoms, and its marks are the means around their 10% and 90% points. Its count includes its share of the bonds, so a formally empty shell has one too.", "Energies are from the Fermi level, and states are counted down to −17 eV. A shell may have gaps between its marks, so its centre is a mean and needn't be a level. Weight in a distant band can pull a mark far out, and the centre too.", "Densities of states are of both spins, and are converged to about 5%, except beside narrow peaks and in dips. Those at the Fermi level are averaged over about 0.1 eV, so beside a steep edge they take in its tail.", "The rest of the states lies in shells that aren't named, such as most elements' outer s, or in no orbital, as between the atoms. Most metals' empty p shells aren't projected on, so their neighbours' counts and shares take in part of that weight.", "The d shell of Sc is wide enough to take in part of the neighbours' states, so its weight in the filled states and at the Fermi level can be too high.", "These states are calculated without spin–orbit coupling, which would split Ta 5d."], "structure": {"cell": {"a": 10.519, "b": 3.165, "c": 7.887, "beta": 118.78}, "sites": [["Sc", "4i", 0.3963, 0, 0.6061], ["Ta", "2a", 0, 0, 0], ["Ta", "4i", 0.2105, 0, 0.8159], ["C", "4i", 0.2025, 0, 0.2928], ["C", "4i", 0.396, 0, 0.0951]], "relaxed_in": "r²SCAN", "starting_structure": "a guess, made by putting other elements into another crystal's structure, and relaxing or resizing it with learned potentials"}, "values": {"filled_shells": {"Sc 3d": {"electrons_per_atom": 1.8, "centre_eV": -2.62, "lower_mark_eV": null, "upper_mark_eV": -0.5}, "Ta 5d": {"electrons_per_atom": 3.7, "centre_eV": null, "lower_mark_eV": null, "upper_mark_eV": -1.0}, "C 2p": {"electrons_per_atom": 3.4, "centre_eV": -3.97, "lower_mark_eV": -6.1, "upper_mark_eV": -2.0}}, "states_at_the_fermi_level_per_eV_per_atom": 0.31, "mean_states_per_eV_per_atom_in_ranges_from_the_fermi_level": {"−1.5 to 0 eV": 0.3, "−0.3 to 0 eV": 0.28, "0 to 0.3 eV": 0.31, "0 to 1.5 eV": 0.32}, "shares_at_the_fermi_level_percent": {"Ta 5d": 48, "Sc 3d": 30, "C 2p": 15, "the rest": 7}, "states_at_the_fermi_level_per_eV_per_atom_of_its_element": {"Sc 3d": 0.42, "Ta 5d": 0.45, "C 2p": 0.11}}, "ground_state": {"method": "r²SCAN", "program": "our DFT code", "energy_above_hull_meV_per_atom": 0, "magnetic_order": "none"}, "notes_on_the_results": {"notes": ["Part of Ta 5d lies far down, among the s bands, which pull its lower mark down to −10.1 eV, and can pull its centre too, which comes out at −4.24 eV, so neither is given as a value.", "Part of Sc 3d lies far down, among the s bands, which pull its lower mark down to −7.9 eV, so that isn't given as a value.", "Within 1.5 eV of the Fermi level the density of states, per eV and atom and averaged over about 0.1 eV, is highest (0.42) at −1.20 eV. Within 1.5 eV of the Fermi level it is lowest (0.24) at −0.35 eV."]}, "run_times": {"this_property": ["Our DFT code, r²SCAN single point with density of states (9 atoms, 12×12×12 k-mesh, 22×22×22 k-mesh for the density of states): 92 s on 16 vCPUs (AMD EPYC)."]}}